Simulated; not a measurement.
{"material": "amorphous Al₇₁Si₂₀Ti₉ oxide", "family": "silicate, aluminate and oxynitride glasses", "design": {"Al": 71, "Mg": 0, "Sr": 0, "La": 0, "Y": 0, "Sc": 0, "Ta": 0, "Ti": 9, "nitrogen": 0}, "nominal_atomic_percent": {"Al": 26.84, "Si": 7.56, "Ti": 3.4, "O": 62.19}, "method": "One small cell of this glass, which a learned potential quenched from the melt. r²SCAN in the DFT code relaxed the atoms without spin, in a cell whose volume the potential had set, and HSE06 was run on the result. A gap lies between a cell's highest filled and lowest empty levels at Γ, so tail and defect states count. The formation energy is from the elements' crystals and O₂ and N₂ molecules, with no correction. The quench is many orders of magnitude faster than any real melt's, and the glass has no hydrogen or pores, so a deposited film may be denser or lighter. This composition may crystallise or unmix when it is really melted.", "check_against_measurements": "None of these values has been checked against measurements.", "atoms_in_the_cell": {"Al": 22, "O": 51, "Si": 6, "Ti": 3}, "shows_crystalline_order": false, "formation_energy_ev_per_atom": -3.075, "r2scan_gap_ev": 3.15, "hse06_gap_ev": 4.563, "relaxation": {"converged": true, "steps": 9, "energy_change_ev": -0.105, "largest_force_left_ev_per_angstrom": 0.014}, "structure_from_the_learned_potential": {"cubic_cell_side_angstrom": 10.006, "positions_angstrom": {"Al": [[8.779, 3.799, 0.828], [1.381, 5.263, 2.274], [5.815, 7.369, 4.09], [5.808, 6.108, 6.866], [6.619, 8.698, 7.98], [8.467, 6.885, 5.588], [3.671, 7.922, 2.412], [8.763, 8.794, 3.536], [6.455, 4.288, 9.104], [3.753, 9.505, 9.97], [6.037, 5.048, 1.959], [5.198, 0.485, 3.964], [1.634, 8.212, 4.885], [1.122, 5.131, 7.219], [4.205, 2.168, 9.308], [5.393, 7.091, 9.686], [9.224, 0.855, 0.825], [3.267, 7.64, 7.833], [3.963, 3.169, 3.253], [6.091, 1.938, 1.3], [8.425, 4.287, 7.395], [8.19, 1.47, 3.389]], "O": [[7.355, 0.139, 7.525], [8.722, 3.061, 3.745], [4.86, 8.764, 8.468], [2.605, 1.846, 6.153], [4.862, 0.84, 0.524], [5.823, 2.878, 9.785], [3.757, 1.385, 3.275], [0.283, 0.627, 7.172], [4.463, 7.947, 0.844], [1.03, 3.475, 7.807], [5.18, 6.276, 2.851], [7.092, 7.759, 9.518], [9.435, 5.63, 6.806], [7.091, 7.353, 6.858], [0.082, 5.346, 3.389], [0.557, 3.996, 1.157], [1.563, 1.84, 2.254], [8.427, 2.726, 6.688], [4.979, 6.395, 5.368], [5.4, 3.425, 2.287], [4.234, 3.611, 4.969], [2.18, 5.269, 5.835], [6.485, 1.104, 2.912], [1.843, 6.192, 8.426], [8.031, 2.186, 1.143], [9.231, 0.303, 2.51], [2.781, 9.445, 1.742], [2.387, 8.348, 9.296], [7.85, 4.784, 2.073], [5.902, 5.491, 0.266], [5.152, 1.218, 5.533], [4.82, 8.789, 3.628], [2.558, 8.009, 6.327], [1.738, 9.765, 4.074], [6.665, 4.716, 7.416], [1.911, 6.52, 1.18], [9.849, 7.9, 4.816], [8.438, 7.893, 1.945], [4.446, 2.849, 7.641], [0.483, 1.745, 9.963], [7.407, 7.934, 4.363], [2.805, 4.492, 3.04], [9.798, 7.215, 9.755], [2.952, 0.878, 8.852], [4.619, 6.41, 8.141], [7.821, 5.419, 4.728], [8.387, 0.382, 4.777], [8.271, 4.221, 9.225], [2.962, 3.064, 0.312], [2.63, 7.111, 3.709], [8.752, 9.573, 9.864]], "Si": [[8.526, 8.077, 0.362], [4.16, 2.365, 6.131], [2.36, 0.553, 2.856], [1.515, 2.649, 0.822], [1.417, 7.076, 9.742], [8.662, 4.65, 3.593]], "Ti": [[1.625, 1.726, 7.708], [3.378, 5.549, 4.637], [8.593, 0.966, 6.537]]}}, "structure_relaxed_by_dft": {"cubic_cell_side_angstrom": 10.006, "positions_angstrom": {"Al": [[8.764, 3.781, 0.816], [1.369, 5.242, 2.25], [5.829, 7.364, 4.092], [5.809, 6.137, 6.871], [6.647, 8.727, 8.002], [8.487, 6.885, 5.575], [3.68, 7.955, 2.433], [8.772, 8.778, 3.527], [6.422, 4.286, 9.084], [3.728, 9.518, 9.986], [6.03, 5.044, 1.946], [5.213, 0.492, 3.977], [1.644, 8.247, 4.915], [1.122, 5.099, 7.225], [4.199, 2.156, 9.307], [5.382, 7.119, 9.684], [9.217, 0.845, 0.821], [3.278, 7.661, 7.833], [3.945, 3.169, 3.248], [6.087, 1.926, 1.301], [8.424, 4.284, 7.387], [8.202, 1.456, 3.401]], "O": [[7.355, 0.181, 7.544], [8.73, 3.057, 3.727], [4.881, 8.748, 8.494], [2.627, 1.807, 6.132], [4.846, 0.844, 0.537], [5.821, 2.867, 9.782], [3.768, 1.385, 3.284], [0.276, 0.641, 7.167], [4.466, 7.965, 0.868], [1.028, 3.446, 7.774], [5.204, 6.271, 2.86], [7.098, 7.755, 9.529], [9.446, 5.625, 6.8], [7.098, 7.374, 6.86], [0.079, 5.348, 3.377], [0.547, 3.976, 1.146], [1.567, 1.856, 2.277], [8.403, 2.734, 6.659], [4.967, 6.414, 5.377], [5.391, 3.423, 2.284], [4.212, 3.617, 4.968], [2.187, 5.307, 5.829], [6.495, 1.089, 2.908], [1.839, 6.171, 8.416], [8.025, 2.173, 1.14], [9.226, 0.283, 2.504], [2.768, 9.457, 1.764], [2.391, 8.325, 9.302], [7.845, 4.786, 2.059], [5.874, 5.496, 0.255], [5.182, 1.238, 5.539], [4.839, 8.792, 3.641], [2.563, 8.076, 6.352], [1.738, 9.795, 4.102], [6.659, 4.732, 7.405], [1.883, 6.499, 1.158], [9.868, 7.895, 4.816], [8.472, 7.859, 1.949], [4.429, 2.861, 7.642], [0.493, 1.711, 9.971], [7.42, 7.932, 4.37], [2.797, 4.501, 3.036], [9.793, 7.195, 9.732], [2.96, 0.874, 8.843], [4.61, 6.403, 8.141], [7.827, 5.421, 4.723], [8.376, 0.374, 4.793], [8.248, 4.218, 9.22], [2.951, 3.054, 0.318], [2.647, 7.137, 3.728], [8.766, 9.555, 9.862]], "Si": [[8.54, 8.059, 0.364], [4.167, 2.363, 6.135], [2.358, 0.572, 2.879], [1.509, 2.625, 0.822], [1.407, 7.057, 9.719], [8.658, 4.648, 3.586]], "Ti": [[1.634, 1.69, 7.663], [3.372, 5.564, 4.637], [8.582, 0.983, 6.537]]}}, "run_times": ["a learned potential's quench at 7 K/ps in LAMMPS, 4 melts to a run, 4 runs (402 atoms): 3,470 to 3,536 s each on 4 vCPUs (AMD EPYC).", "a learned potential's quench of 6 small cells in LAMMPS (82 atoms): 202 s on 4 vCPUs (AMD EPYC).", "r²SCAN relaxation, 6 runs (82 atoms): 18 to 73 s each on 16 vCPUs (AMD EPYC, Intel Xeon).", "r²SCAN single point, 6 runs (82 atoms): 6 to 11 s each on 16 vCPUs (AMD EPYC, Intel Xeon).", "HSE06 single point, 6 runs (82 atoms): 11 to 30 s each on 16 vCPUs (AMD EPYC, Intel Xeon)."]}